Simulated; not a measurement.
{"series": "Single impacts of Ar on a monolayer of MoS₂, along the normal, aimed at a point 0.1 Å from the highest Mo atom", "what_changes": "the impact's energy", "about": "These values are gathered from the members' own records, and the series may have further members that aren't given here. A pair of members is compared in the methods that have both. The methods disagree on it if two put it in opposite orders, each by more than any stated margin, and it's otherwise too close to tell if one is within that margin. Signs are counted likewise. A percentage is null where the mean size is within the margin. Agreement between methods doesn't show that they're right.", "quantities": [{"quantity": "the share of its energy that the projectile takes away, in %", "methods_and_checks": ["Each value is from one trajectory of a neutral atom into a slab at rest, by Born–Oppenheimer dynamics in VASP in the functional that is named. It hasn't been checked against measurements. The periodic cells are small, which can change what leaves and the damage. Such cells were tested against much larger ones with Ar, on a learned potential. Where either cell lost an atom off its top, both lost as many in about 70%. The counts of broken bonds differed by 28% of their mean. Bonds are judged by distance."], "members": [{"member": "15 eV", "note": "In r²SCAN: The Ar is reflected, and keeps 4.10 eV (27.3% of its energy). Nothing else leaves within 394 fs. No bond is left broken or new.", "r²SCAN": 27.3}, {"member": "25 eV", "note": "In r²SCAN: The Ar is reflected, and keeps 4.62 eV (18.5% of its energy). Nothing else leaves within 396 fs. No bond is left broken or new.", "r²SCAN": 18.5}, {"member": "35 eV", "note": "In r²SCAN: The Ar is reflected, and keeps 5.83 eV (16.7% of its energy). Nothing else leaves within 702 fs. No bond is left broken or new. Its own record lists a doubt.", "r²SCAN": 16.7}, {"member": "50 eV", "note": "In r²SCAN: The Ar is reflected, and keeps 7.64 eV (15.3% of its energy). Knocked out through the back: Mo. Once relaxed, atoms of the slab that have moved by over 1 Å: none. The furthest move is 0.68 Å. Bonds between its remaining atoms that are broken: none. New ones: 1 S–S (2.05 Å). Its own record lists a doubt.", "r²SCAN": 15.3}, {"member": "75 eV", "note": "In r²SCAN: The Ar is reflected, and keeps 11.44 eV (15.3% of its energy). Knocked out through the back: Mo. Once relaxed, atoms of the slab that have moved by over 1 Å: 1 S (it began level with the host's top). The furthest move is 1.65 Å. Bonds between its remaining atoms that are broken: none. New ones: 1 S–S (2.03 Å). Its own record lists a doubt.", "r²SCAN": 15.3}]}, {"quantity": "the projectile's greatest depth beneath the host's highest atom, in Å", "methods_and_checks": ["Each value is from one trajectory of a neutral atom into a slab at rest, by Born–Oppenheimer dynamics in VASP in the functional that is named. It hasn't been checked against measurements."], "members": [{"member": "15 eV", "r²SCAN": -0.64}, {"member": "25 eV", "r²SCAN": -0.16}, {"member": "35 eV", "note": "Its own record lists a doubt.", "r²SCAN": 0.06}, {"member": "50 eV", "note": "Its own record lists a doubt.", "r²SCAN": 0.25}, {"member": "75 eV", "note": "Its own record lists a doubt.", "r²SCAN": 0.41}]}, {"quantity": "the greatest kinetic energy of any of the slab's atoms, in eV", "methods_and_checks": ["Each value is from one trajectory of a neutral atom into a slab at rest, by Born–Oppenheimer dynamics in VASP in the functional that is named. It hasn't been checked against measurements."], "members": [{"member": "15 eV", "r²SCAN": 2.18}, {"member": "25 eV", "r²SCAN": 4.29}, {"member": "35 eV", "note": "Its own record lists a doubt.", "r²SCAN": 8.87}, {"member": "50 eV", "note": "Its own record lists a doubt.", "r²SCAN": 20.35}, {"member": "75 eV", "note": "Its own record lists a doubt.", "r²SCAN": 41.29}]}, {"quantity": "the potential energy at the step with the greatest force on the projectile, in eV", "methods_and_checks": ["Single points in VASP on structures from one r²SCAN trajectory for each member, counted from the slab at rest and the projectile far away. All the methods share those structures, and what an impact leaves is partly chance, so their agreement doesn't make a jump between members a trend. No such energy has been checked against a measurement."], "members": [{"member": "15 eV", "r²SCAN": 9.02, "r²SCAN+rVV10": 8.84, "PBEsol": 8.1, "RPBE": 9.36}, {"member": "25 eV", "r²SCAN": 17.53, "r²SCAN+rVV10": 17.33, "PBEsol": 16.02, "RPBE": 17.97}, {"member": "35 eV", "note": "Its own record lists a doubt.", "r²SCAN": 24.65, "r²SCAN+rVV10": 24.45, "PBEsol": 22.89, "RPBE": 25.02}, {"member": "50 eV", "note": "Its own record lists a doubt.", "r²SCAN": 35.97, "r²SCAN+rVV10": 35.77, "PBEsol": 34.04, "RPBE": 36.31}, {"member": "75 eV", "note": "Its own record lists a doubt.", "r²SCAN": 54.86, "r²SCAN+rVV10": 54.68, "PBEsol": 52.83, "RPBE": 55.25}], "agreement": {"margin": 0.2, "all methods": {"on_each_member's_sign": {"agree": 5, "disagree": 0}, "on_each_pair's_order": {"agree": 10, "disagree": 0}}, "r²SCAN+rVV10 against r²SCAN": {"on_each_member's_sign": {"agree": 5, "disagree": 0}, "on_each_pair's_order": {"agree": 10, "disagree": 0}, "mean_difference": -0.192, "mean_absolute_difference_as_percent_of_the_mean_size": 0.7, "mean_absolute_difference_in_changes_between_members_as_percent_of_their_mean_size": 0.1}, "PBEsol against r²SCAN": {"on_each_member's_sign": {"agree": 5, "disagree": 0}, "on_each_pair's_order": {"agree": 10, "disagree": 0}, "mean_difference": -1.63, "mean_absolute_difference_as_percent_of_the_mean_size": 5.7, "mean_absolute_difference_in_changes_between_members_as_percent_of_their_mean_size": 2.4}, "RPBE against r²SCAN": {"on_each_member's_sign": {"agree": 5, "disagree": 0}, "on_each_pair's_order": {"agree": 10, "disagree": 0}, "mean_difference": 0.376, "mean_absolute_difference_as_percent_of_the_mean_size": 1.3, "mean_absolute_difference_in_changes_between_members_as_percent_of_their_mean_size": 0.2}}}, {"quantity": "the lasting energy of the relaxed slab and of all that left it, in eV", "methods_and_checks": ["Single points in VASP on structures from one r²SCAN trajectory for each member, counted from the slab at rest and the projectile far away. All the methods share those structures, and what an impact leaves is partly chance, so their agreement doesn't make a jump between members a trend. No such energy has been checked against a measurement. The periodic cells are small, which can change what leaves and the damage. Such cells were tested against much larger ones with Ar, on a learned potential. Where either cell lost an atom off its top, both lost as many in about 70%. The counts of broken bonds differed by 28% of their mean. Bonds are judged by distance."], "members": [{"member": "15 eV", "note": "No bond is left broken or new."}, {"member": "25 eV", "note": "No bond is left broken or new."}, {"member": "35 eV", "note": "No bond is left broken or new. Its own record lists a doubt."}, {"member": "50 eV", "note": "One k-point couples the damage to its periodic images, so each method's value includes +0.04 eV, by which a shifted 2×2 mesh changes r²SCAN's on the same structures. Its own record lists a doubt.", "r²SCAN": 13.24, "r²SCAN+rVV10": 13.58, "PBEsol": 14.53, "RPBE": 12.81}, {"member": "75 eV", "note": "One k-point couples the damage to its periodic images, so each method's value includes +0.03 eV, by which a shifted 2×2 mesh changes r²SCAN's on the same structures. Its own record lists a doubt.", "r²SCAN": 13.17, "r²SCAN+rVV10": 13.52, "PBEsol": 14.48, "RPBE": 12.71}], "agreement": {"margin": 0.3, "all methods": {"on_each_member's_sign": {"agree": 2, "disagree": 0}, "on_each_pair's_order": {"agree": 0, "disagree": 0, "too_close_to_tell": 1}}, "r²SCAN+rVV10 against r²SCAN": {"on_each_member's_sign": {"agree": 2, "disagree": 0}, "on_each_pair's_order": {"agree": 0, "disagree": 0, "too_close_to_tell": 1}, "mean_difference": 0.345, "mean_absolute_difference_as_percent_of_the_mean_size": 2.6, "mean_absolute_difference_in_changes_between_members_as_percent_of_their_mean_size": null}, "PBEsol against r²SCAN": {"on_each_member's_sign": {"agree": 2, "disagree": 0}, "on_each_pair's_order": {"agree": 0, "disagree": 0, "too_close_to_tell": 1}, "mean_difference": 1.3, "mean_absolute_difference_as_percent_of_the_mean_size": 9.8, "mean_absolute_difference_in_changes_between_members_as_percent_of_their_mean_size": null}, "RPBE against r²SCAN": {"on_each_member's_sign": {"agree": 2, "disagree": 0}, "on_each_pair's_order": {"agree": 0, "disagree": 0, "too_close_to_tell": 1}, "mean_difference": -0.445, "mean_absolute_difference_as_percent_of_the_mean_size": 3.4, "mean_absolute_difference_in_changes_between_members_as_percent_of_their_mean_size": null}}}]}